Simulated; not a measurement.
{"reaction": "WO(OH)F3 + H2O → WO(OH)2F2 + HF", "what": "Protolysis in the gas: the OH of H2O takes the place of F on W, and that leaves with its H.", "about": "One reaction of two uncharged molecules in the gas. The first is a precursor for atomic layer or chemical vapour deposition, a fragment of one or the product of its earlier exchanges, and the other a co-reactant, etchant, by-product or radical that it may meet. Such reactions run where doses overlap, and are only analogues of those on a surface. The reaction was listed by rule, so the same pair may react faster in another way, and its molecules may never have been made. Each is taken as a monomer, though some, such as BH3 and many of Al's, dimerise. Formulas show which atoms are joined, and no multiple bonds.", "method": {"program": "PySCF 2.15.1, in Gaussian basis sets with density fitting. Elements beyond Kr have scalar-relativistic core potentials, and lighter ones no relativity.", "search": "The learned potential OrbMol-v2 searched each molecule's shapes, conformers and spins. It sought the path from random guesses with the bonds half made, and by drawing the free molecules together, and followed each saddle down on both sides. Isomers of one complex are taken to interconvert freely.", "structures": "The lowest few forms of each molecule and the lowest path's saddles were relaxed in ωB97X-D3(BJ), in def2-TZVP with def2-SVP on C and H. So were that path's intermediates, and the reactants' complex and the deepest one where the potential binds them by over 34 kJ/mol, in one whole spin. That functional also gave the harmonic vibrations (by finite differences), the dipoles, the Mayer bond orders and the Hirshfeld charges, whose free atoms are spherical, spin-restricted Hartree–Fock ones.", "energies": "Single points on those structures in def2-TZVPD, with no counterpoise correction. ωB97M-V is the main method, and each molecule has the spin that is lowest in it. Open shells are unrestricted, and so is a singlet saddle, pair's complex or molecule with a partly filled d shell, where ωB97X-D3(BJ) finds that lower. Those states were tested for stability only in that functional, from which the others start. The d⁰ molecules of Cr, Ru and Os were tested too, unless a doubt says otherwise, but are taken as open shells only where all four functionals prefer that by 8 kJ/mol or more, since exact exchange favours it. Other singlet molecules are restricted and untested. r²SCAN has no exact exchange, and usually puts barriers too low. Spin–orbit coupling is left out, but for the levels of free O, OH and halogen atoms, which are from separate first-order PBE0 runs in our DFT code.", "CCSD(T)": "On restricted Hartree–Fock orbitals with a frozen core, in def2-TZVPP, plus MP2's change on going to def2-QZVPP. It isn't extrapolated to a complete basis. Transition metals' outer s and p shells, and the d shells of Ga to Br and In to I, are correlated in these valence bases with no counterpoise correction, which overbinds their saddles and complexes (by up to 26 kJ/mol, or 39%, in a few tests in MP2).", "thermal_terms": "Ideal gases at 1 bar, of rigid rotors with unscaled harmonic vibrations, each in one conformer. The entropy of modes under about 100 cm⁻¹ is damped by Grimme's formula. All the methods share these terms.", "rates": "Transition-state theory from the free reactants over each saddle, with Eckart's tunnelling. That is in series with their meeting, as hard spheres 5 Å across, and with the products' parting, by detailed balance with such a meeting (or for a single product, with its falling apart at kT/h). They're forward rates, in the limit of high pressure, with any complex in a steady state. An error of 10 kJ/mol changes one eightfold at 300 °C. The shared entropies' error can be tenfold too, and isn't in the spread."}, "known_errors": ["Against measurements on small molecules, ωB97M-V missed three of our five marks. Its reaction enthalpies are off by 7 kJ/mol on average (8%) in 27 cases with no transition metal, which passed, and by 20 (24%) in 14 with one, which missed. Its 16 rates of abstraction are off threefold on average, which passed. Its 12 other rates are off twentyfold, and their changes between like cases by 106%, which missed. The worst are its only two of transition metals: Ti(NMe2)4 with NH3 is ten million times too slow, for no known reason, and Fe(CO)4 with H2, which changes spin, 20,000 times too fast. Its 20 activation energies are off by 7 kJ/mol (42%), which missed. In that order CCSD(T), which lacks that Ti case, is off by 6%, 16%, elevenfold, eightfold and 21%. Four more cases have no calculated rate. Nearly all the rates are of silanes and germanes, and none is of Mo, W, Ru, Rh or Ir, nor of an exchange between centres, a silylation, an addition to an oxo or a transfer of O.", "In 47 random cases with a rate, most of them small, a separate search from other random starts gave one over ten times higher in 1 (2%), by 300,000 times, and over ten times lower in 2.", "DFT refines only the potential's lowest saddle for a stage, unless that fails. "], "molecules": {"WO(OH)F3": {"spin": "singlet", "reacting_bonds": ["W–F 1.87 Å, order 0.97"], "charges_e": ["W +0.98"], "dipole_D": 2.34, "symmetry_number": 1}, "H2O": {"spin": "singlet", "reacting_bonds": ["H–O 0.96 Å, order 1.00"], "dipole_D": 2.05, "symmetry_number": 2}, "WO(OH)2F2": {"spin": "singlet", "reacting_bonds": ["W–O 1.86 Å, order 1.19"], "charges_e": ["W +0.94"], "dipole_D": 3.15, "symmetry_number": 1}, "HF": {"spin": "singlet", "reacting_bonds": ["H–F 0.93 Å, order 0.97"], "dipole_D": 1.9, "symmetry_number": 1}}, "reaction_enthalpy_at_298_K_kJ_mol": {"ωB97M-V": 26.8, "PW6B95-D3(BJ)": 24.6, "PBE0-D3(BJ)": 24.0, "r²SCAN-D4": 28.8, "CCSD(T)": 22.5, "range": "6.3 kJ/mol, 25% of their mean size", "signs": "agree"}, "of_which_zero_point_kJ_mol": -1.1, "reaction_entropy_at_298_K_J_mol_K": -12.1, "ωB97M-V_reaction_free_energy_at_1_bar_kJ_mol": {"100 °C": 31.2, "200 °C": 32.2, "300 °C": 33.1, "400 °C": 33.8}, "paths": [{"whole_spin": "singlet", "tries": 264, "path": "The lowest found. A lower one may exist.", "stages": [{"saddle_between": "the reactants' complex and the products' complex, by descents in DFT", "imaginary_mode_cm-1": "566i", "enthalpy_over_the_free_reactants_at_298_K_kJ_mol": {"ωB97M-V": 0.2, "PW6B95-D3(BJ)": 4.3, "PBE0-D3(BJ)": -0.2, "r²SCAN-D4": -7.5, "CCSD(T)": -0.8, "range": "11.8 kJ/mol, of values near zero", "signs": "differ"}, "of_which_zero_point_kJ_mol": 3.8, "entropy_at_298_K_J_mol_K": -172.7, "parting": ["W–F 2.26 Å, order 0.35", "H–O 1.22 Å, order 0.48"], "forming": ["W–O 2.07 Å, order 0.69", "H–F 1.16 Å, order 0.48"], "charge_on_the_first_reactants_atoms_e": -0.09, "structure_Å": "W 0.00 0.00 0.00; F -0.70 1.63 -0.60; F 0.16 1.17 1.93; F 1.07 -1.16 0.97; O -1.61 -0.62 0.67; H -1.92 -0.31 1.54; O 0.11 -0.75 -1.49; O 1.67 1.20 0.25; H 1.67 1.99 -0.31; H 1.10 1.43 1.30"}], "lowest_complexes_found": [{"what": "the reactants' complex", "enthalpy_over_the_free_reactants_at_298_K_kJ_mol": {"ωB97M-V": -74.8, "PW6B95-D3(BJ)": -71.0, "PBE0-D3(BJ)": -69.3, "r²SCAN-D4": -75.0, "range": "5.7 kJ/mol, 8% of their mean size", "signs": "agree"}, "entropy_at_298_K_J_mol_K": -156.1, "parting": ["W–F 1.88 Å, order 0.96", "H–O 0.97 Å, order 0.96"], "forming": ["W–O 2.44 Å, order 0.24", "H–F 2.57 Å, order 0.00"], "charge_on_the_first_reactants_atoms_e": -0.2}]}], "rates": {"°C": [100, 200, 300, 400], "log10_rate_constant_cm3_per_molecule_and_s": {"ωB97M-V": [-15.5, -15.3, -15.1, -15.0], "PW6B95-D3(BJ)": [-16.0, -15.7, -15.5, -15.3], "PBE0-D3(BJ)": [-15.4, -15.2, -15.1, -14.9], "r²SCAN-D4": [-14.5, -14.4, -14.4, -14.4], "CCSD(T)": [-15.3, -15.1, -15.0, -14.9], "range": [1.5, 1.3, 1.1, 0.9]}, "ωB97M-V_log10_chance_per_collision": [-6.2, -6.0, -5.9, -5.8], "ωB97M-V_limited_at_300_°C_by": "a saddle", "ωB97M-V_tunnelling_factor_at_the_highest_saddle": [1.0, 1.0, 1.0, 1.0]}, "run_times": ["search over shapes, conformers and spins, with the learned potential OrbMol-v2, 4 runs (2 to 8 atoms): 12 to 41 s each on 4 vCPUs (AMD EPYC, Intel Xeon).", "ωB97X-D3(BJ) relaxations and vibrations, and single points in four functionals, in PySCF, 2 runs (7 to 8 atoms): 314 to 1,008 s each on 8 vCPUs (Intel Xeon).", "ωB97X-D3(BJ) relaxations and vibrations, and single points in four functionals, in PySCF, 2 runs (2 to 3 atoms): 10 to 18 s each on 4 vCPUs (AMD EPYC).", "search for a reaction's path, with the learned potential OrbMol-v2, 2 runs (10 atoms): 279 to 540 s each on 16 vCPUs (AMD EPYC).", "ωB97X-D3(BJ) saddle search and vibrations, and single points in four functionals, in PySCF (10 atoms): 1,075 s on 8 vCPUs (AMD EPYC).", "ωB97X-D3(BJ) relaxation of a complex, its vibrations, and single points in four functionals, in PySCF (10 atoms): 891 s on 8 vCPUs (AMD EPYC).", "CCSD(T) in a triple-zeta basis, and MP2 in that and a quadruple-zeta one, in PySCF (10 atoms): 1,228 s on 16 vCPUs (AMD EPYC).", "CCSD(T) in a triple-zeta basis, and MP2 in that and a quadruple-zeta one, in PySCF, 2 runs (7 to 8 atoms): 865 to 1,023 s each on 8 vCPUs (Intel Xeon).", "CCSD(T) in a triple-zeta basis, and MP2 in that and a quadruple-zeta one, in PySCF, 2 runs (2 to 3 atoms): 4 to 5 s each on 4 vCPUs (AMD EPYC)."]}